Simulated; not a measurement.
{"series": "Thermal ALD on Ru(0001) from Ru(cod)(CO)3", "what_changes": "the co-reactant", "about": "These values are gathered from the members' own records, and the series may have further members that aren't given here. A pair of members is compared in the methods that have both. The methods disagree on it if two put it in opposite orders, each by more than any stated margin, and it's otherwise too close to tell if one is within that margin. Signs are counted likewise. A percentage is null where the mean size is within the margin. Agreement between methods doesn't show that they're right.", "quantities": [{"quantity": "the lowest temperature at which the film grows, limited or not, in K", "methods_and_checks": ["Our own mean-field simulations of thermal ALD on one face of the film, every 25 °C from 50 to 650 °C, with rate constants from plane-wave DFT: rev-vdW-DF2's structures and vibrations, and each functional's single points. Doses are 10 Pa of the precursor for 2 s and 100 Pa of each co-reactant for 10 s. optB88-vdW is close kin to rev-vdW-DF2, and RPBE has no dispersion, which can give a molecule a false barrier to landing. The model has only the film's own surface and buries free carbon only where a quantity says so, so it can miss the decomposition that ends a real window. It assumes that by-products never return, so that an uphill cycle can run, that a dose of Si or B limits itself, and that just one layer of a compound film can react in a cycle, and mixes freely. It also assumes that H and a co-reactant's own species don't crowd the precursor's, though in DFT's layers they do. Many windows rest on that, so a note gives rev-vdW-DF2's value with shared crowding where it differs. Each cycle has its own list of steps, whose choice can change a carbon-bearing precursor's growth hundreds of times, and decide whether there is any. A full layer can jam, since a step's products need their whole size in it, which can give a false lack of growth. Growth can be very sensitive to those sizes: making one residue 7% smaller cut one cycle's a hundredfold, and giving fragments that differ only in H their own sizes, in place of one, moved some onsets by over 200 K, in several functionals alike. Growth counts as the film's where it's near its composition, the precursor doesn't go on depositing with its residues, and no one foreign solid stays favoured, with over one atom a nm² of its foreign elements on the face, through all the doses (in unlimited growth, the precursor's) of the last cycle, or of most of the last ones where they swing. One usually is after some dose, so a real film may be impure. Growth doesn't count as self-limited where a longer dose of the precursor, or of a co-reactant with Al or Zn, was found to raise the deposit steeply, to several layers. All four functionals put every checked deposition from a halide, a carbonyl or RuO4 too far uphill, by about half of its enthalpy's mean size, so a lack of growth, or etching, may be false even where they agree. This model missed our pass mark against published processes (70% of each outcome right, and temperatures within 50 K, better than guessing their median and 75% in order). So did an earlier version, whose cases guided its changes. It ran at its own doses, on flat faces, and is fitted to no case, but wasn't built blind to any. Growth counted, self-limited or not, at any temperature that the paper tried, unless one foreign solid stayed favoured. The figures are rev-vdW-DF2's. Its new cases are too few for a pass. Of 6 processes that grew the metal, it grew it in 3, but all of those are just old cases with one more dose. In 6 that grew an oxide or a nitride, it grew no metal, but nothing else either. For 7 precursors, its temperatures of decomposition were a mean 219 K from the published ones (42% of the absolute temperature; +162 K with its sign), or 120 K (23%; +40 K) if their carbon can become graphite, against 85 K for guessing their median. Many of the published ones are only upper bounds, and one is disputed. On the old cases, which are no test of the changes, it grew the metal in 19 of the 24 that did (RPBE in 4, and rev-vdW-DF2 in 2 if every adsorbate crowds every other), and wrongly in 3 of the 11 that didn't. It was off by 78 K (16%; +58 K) in 18 lowest reported temperatures of growth, against 47 K for guessing, and by 267 K (50%; +255 K) in 8 of decomposition, or 126 K (24%; +37 K) with graphite, against 86 K. Temperatures outside 50 to 650 °C count as those ends, and without graphite 9 of the 15 precursors didn't decompose below 650 °C. Most of the processes that grew the metal burn the ligands of Ru, Rh or Ir, and none confirms the model's growth from a chloride, or of a silicide or an aluminide. The model also missed our pass mark on published processes for Co, Cu, Ni, Pt, W and four nitrides, with no silicide or aluminide among them. They were listed beforehand, but the model was then changed after runs on closely related cycles, and a few weren't calculated. In rev-vdW-DF2 it grew the metal in 13 of 15 that did (7 if every adsorbate crowds every other, and 4 in RPBE), though two of those were only a Cu precursor's own decomposition. The count stayed at 13 until more of nitrogen's steps were added, which made it 14, but that came after these results had been seen, so the gain is no test. It grew the metal in just 2 of 12 more that had been set aside as poorer tests. It grew a conducting nitride in 2 of 10 that did, and only from 450 °C. Of 28 that gave an oxide, another nitride or nothing, it wrongly grew the conductor in 11 (4 with that crowding), and nothing in 14. With O₂ or O₃ as the only co-reactant, all 12 processes of Co, Cu, Ni and W really gave oxides, but it gave the metal in 7. It was off by a mean 122 K (23% of the absolute temperature; +89 K with its sign) in 11 lowest reported temperatures of growth, most of all on the nitrides, against 79 K for guessing their median. In 11 temperatures of decomposition, many only bounds and none on Cu or Ni, it was off by 264 K (51%; +264 K), or 135 K (26%; +84 K) with graphite, against 66 K. Those figures count as 650 °C the 2 that didn't grow below that, and the 7 that didn't decompose (1 with graphite)."], "members": [{"member": "(CH3)2NNH2", "note": "None up to 923 K in rev-vdW-DF2, r²SCAN+rVV10 and optB88-vdW. With shared crowding, 823 K. The cycles already deposit from 698 K in rev-vdW-DF2 (solid C), 773 K in r²SCAN+rVV10 (solid C) and 673 K in optB88-vdW (solid C), and only the favouring of that solid keeps this from counting. How much of it would form wasn't calculated. The precursor's carbon has no sink in the model's main runs, so any that stays shuts the face, and limits the growth by assumption. A lack of deposition by the precursor alone, or a window's upper end, is therefore no sign that it's stable. In the other limit, if its carbon can also become graphite with no barrier, which may be too easy, the precursor alone first goes on depositing at 325 °C in rev-vdW-DF2. Only bare C atoms and chains become graphite, so any other fragments can jam the face, and delay that by over 100 K.", "RPBE": 848.0}, {"member": "(CH3)3CNH2", "note": "None up to 923 K in rev-vdW-DF2, r²SCAN+rVV10, optB88-vdW and RPBE. The precursor's carbon has no sink in the model's main runs, so any that stays shuts the face, and limits the growth by assumption. A lack of deposition by the precursor alone, or a window's upper end, is therefore no sign that it's stable. In the other limit, if its carbon can also become graphite with no barrier, which may be too easy, the precursor alone first goes on depositing at 325 °C in rev-vdW-DF2. Only bare C atoms and chains become graphite, so any other fragments can jam the face, and delay that by over 100 K."}, {"member": "CH3CH(CH3)OH", "note": "None up to 923 K in rev-vdW-DF2, r²SCAN+rVV10, optB88-vdW and RPBE. The precursor's carbon has no sink in the model's main runs, so any that stays shuts the face, and limits the growth by assumption. A lack of deposition by the precursor alone, or a window's upper end, is therefore no sign that it's stable. In the other limit, if its carbon can also become graphite with no barrier, which may be too easy, the precursor alone first goes on depositing at 325 °C in rev-vdW-DF2. Only bare C atoms and chains become graphite, so any other fragments can jam the face, and delay that by over 100 K."}, {"member": "CH3CH2I and then H2", "note": "None up to 923 K in rev-vdW-DF2, r²SCAN+rVV10 and optB88-vdW. The cycles already deposit from 673 K in rev-vdW-DF2 (solid C), 648 K in r²SCAN+rVV10 (solid C), 648 K in optB88-vdW (solid C) and 673 K in RPBE (solid C), and only the favouring of that solid keeps this from counting. How much of it would form wasn't calculated. The precursor's carbon has no sink in the model's main runs, so any that stays shuts the face, and limits the growth by assumption. A lack of deposition by the precursor alone, or a window's upper end, is therefore no sign that it's stable. In the other limit, if its carbon can also become graphite with no barrier, which may be too easy, the precursor alone first goes on depositing at 325 °C in rev-vdW-DF2. Only bare C atoms and chains become graphite, so any other fragments can jam the face, and delay that by over 100 K. At 350 °C in r²SCAN+rVV10; 350 °C in optB88-vdW the cycles don't settle, but swing, and their mean is given. Such swings need the model's uniform layer, and may not be real.", "RPBE": 923.0}, {"member": "CH3CH2OH", "note": "None up to 923 K in rev-vdW-DF2, r²SCAN+rVV10, optB88-vdW and RPBE. The precursor's carbon has no sink in the model's main runs, so any that stays shuts the face, and limits the growth by assumption. A lack of deposition by the precursor alone, or a window's upper end, is therefore no sign that it's stable. In the other limit, if its carbon can also become graphite with no barrier, which may be too easy, the precursor alone first goes on depositing at 325 °C in rev-vdW-DF2. Only bare C atoms and chains become graphite, so any other fragments can jam the face, and delay that by over 100 K."}, {"member": "CH3OH", "note": "None up to 923 K in rev-vdW-DF2, r²SCAN+rVV10, optB88-vdW and RPBE. The precursor's carbon has no sink in the model's main runs, so any that stays shuts the face, and limits the growth by assumption. A lack of deposition by the precursor alone, or a window's upper end, is therefore no sign that it's stable. In the other limit, if its carbon can also become graphite with no barrier, which may be too easy, the precursor alone first goes on depositing at 325 °C in rev-vdW-DF2. Only bare C atoms and chains become graphite, so any other fragments can jam the face, and delay that by over 100 K."}, {"member": "H2", "note": "None up to 923 K in rev-vdW-DF2, r²SCAN+rVV10 and optB88-vdW. The cycles already deposit from 673 K in rev-vdW-DF2 (solid C), 623 K in r²SCAN+rVV10 (solid C), 648 K in optB88-vdW (solid C) and 673 K in RPBE (solid C), and only the favouring of that solid keeps this from counting. How much of it would form wasn't calculated. The precursor's carbon has no sink in the model's main runs, so any that stays shuts the face, and limits the growth by assumption. A lack of deposition by the precursor alone, or a window's upper end, is therefore no sign that it's stable. In the other limit, if its carbon can also become graphite with no barrier, which may be too easy, the precursor alone first goes on depositing at 325 °C in rev-vdW-DF2. Only bare C atoms and chains become graphite, so any other fragments can jam the face, and delay that by over 100 K. At 350 °C in r²SCAN+rVV10; 350 °C in optB88-vdW the cycles don't settle, but swing, and their mean is given. Such swings need the model's uniform layer, and may not be real.", "RPBE": 923.0}, {"member": "H2O", "note": "With shared crowding, none. The cycles already deposit from 573 K in rev-vdW-DF2 (solid C), 598 K in r²SCAN+rVV10 (solid C), 623 K in optB88-vdW (solid C) and 648 K in RPBE (solid C), and only the favouring of that solid keeps this from counting. How much of it would form wasn't calculated. At 375 °C rev-vdW-DF2 favours solid C after Ru(cod)(CO)3, by 0.88 eV an atom; and RuO2 after H2O, by 0.20 eV an atom. The model keeps such atoms on top, for another dose to remove, so a real film may be less pure, or that solid. The precursor's carbon has no sink in the model's main runs, so any that stays shuts the face, and limits the growth by assumption. A lack of deposition by the precursor alone, or a window's upper end, is therefore no sign that it's stable. In the other limit, if its carbon can also become graphite with no barrier, which may be too easy, the precursor alone first goes on depositing at 325 °C in rev-vdW-DF2. Only bare C atoms and chains become graphite, so any other fragments can jam the face, and delay that by over 100 K. At 350 °C in RPBE, where no growth is given, Ru starts to deposit within 200 more cycles, though perhaps not as the pure film. A functional was run so long at one temperature at most, so growth may start late at others too. At 300 °C in rev-vdW-DF2; 325 °C in r²SCAN+rVV10; 325 to 375 °C in optB88-vdW; 450 °C in RPBE the cycles don't settle, but swing, and their mean is given. Such swings need the model's uniform layer, and may not be real.", "rev-vdW-DF2": 598.0, "r²SCAN+rVV10": 623.0, "optB88-vdW": 648.0, "RPBE": 723.0}, {"member": "HCHO", "note": "None up to 923 K in rev-vdW-DF2, r²SCAN+rVV10, optB88-vdW and RPBE. The cycles already deposit from 773 K in rev-vdW-DF2 (solid C), 823 K in r²SCAN+rVV10 (solid C) and 773 K in optB88-vdW (solid C), and only the favouring of that solid keeps this from counting. How much of it would form wasn't calculated. The precursor's carbon has no sink in the model's main runs, so any that stays shuts the face, and limits the growth by assumption. A lack of deposition by the precursor alone, or a window's upper end, is therefore no sign that it's stable. In the other limit, if its carbon can also become graphite with no barrier, which may be too easy, the precursor alone first goes on depositing at 325 °C in rev-vdW-DF2. Only bare C atoms and chains become graphite, so any other fragments can jam the face, and delay that by over 100 K."}, {"member": "HCOOH", "note": "With shared crowding, 748 K. The cycles already deposit from 623 K in rev-vdW-DF2 (solid C), 623 K in r²SCAN+rVV10 (solid C), 623 K in optB88-vdW (solid C) and 773 K in RPBE (solid C), and only the favouring of that solid keeps this from counting. How much of it would form wasn't calculated. At 400 °C rev-vdW-DF2 favours solid C after Ru(cod)(CO)3, by 1.04 eV an atom. The model keeps such atoms on top, for another dose to remove, so a real film may be less pure, or that solid. The precursor's carbon has no sink in the model's main runs, so any that stays shuts the face, and limits the growth by assumption. A lack of deposition by the precursor alone, or a window's upper end, is therefore no sign that it's stable. In the other limit, if its carbon can also become graphite with no barrier, which may be too easy, the precursor alone first goes on depositing at 325 °C in rev-vdW-DF2. Only bare C atoms and chains become graphite, so any other fragments can jam the face, and delay that by over 100 K. At 325 °C in rev-vdW-DF2; 400 °C in optB88-vdW the cycles don't settle, but swing, and their mean is given. Such swings need the model's uniform layer, and may not be real.", "rev-vdW-DF2": 673.0, "r²SCAN+rVV10": 698.0, "optB88-vdW": 698.0, "RPBE": 798.0}, {"member": "HI and then H2", "note": "None up to 923 K in rev-vdW-DF2, r²SCAN+rVV10 and optB88-vdW. The cycles already deposit from 673 K in rev-vdW-DF2 (solid C), 623 K in r²SCAN+rVV10 (solid C), 648 K in optB88-vdW (solid C) and 673 K in RPBE (solid C), and only the favouring of that solid keeps this from counting. How much of it would form wasn't calculated. The precursor's carbon has no sink in the model's main runs, so any that stays shuts the face, and limits the growth by assumption. A lack of deposition by the precursor alone, or a window's upper end, is therefore no sign that it's stable. In the other limit, if its carbon can also become graphite with no barrier, which may be too easy, the precursor alone first goes on depositing at 325 °C in rev-vdW-DF2. Only bare C atoms and chains become graphite, so any other fragments can jam the face, and delay that by over 100 K. At 350 °C in r²SCAN+rVV10; 350 °C in optB88-vdW the cycles don't settle, but swing, and their mean is given. Such swings need the model's uniform layer, and may not be real.", "RPBE": 923.0}, {"member": "N2H4", "note": "With shared crowding, 823 K. The cycles already deposit from 673 K in r²SCAN+rVV10 (solid C) and 648 K in optB88-vdW (solid C), and only the favouring of that solid keeps this from counting. How much of it would form wasn't calculated. At 400 °C rev-vdW-DF2 favours solid C after Ru(cod)(CO)3, by 1.04 eV an atom. The model keeps such atoms on top, for another dose to remove, so a real film may be less pure, or that solid. The precursor's carbon has no sink in the model's main runs, so any that stays shuts the face, and limits the growth by assumption. A lack of deposition by the precursor alone, or a window's upper end, is therefore no sign that it's stable. In the other limit, if its carbon can also become graphite with no barrier, which may be too easy, the precursor alone first goes on depositing at 325 °C in rev-vdW-DF2. Only bare C atoms and chains become graphite, so any other fragments can jam the face, and delay that by over 100 K. At 375 °C in rev-vdW-DF2; 400 to 425 °C in r²SCAN+rVV10; 350 to 400 °C in optB88-vdW; 400 °C in RPBE the cycles don't settle, but swing, and their mean is given. Such swings need the model's uniform layer, and may not be real.", "rev-vdW-DF2": 648.0, "r²SCAN+rVV10": 698.0, "optB88-vdW": 673.0, "RPBE": 698.0}, {"member": "N2O", "note": "With shared crowding, none. The cycles already deposit from 573 K in rev-vdW-DF2 (solid C), 598 K in optB88-vdW (solid C) and 648 K in RPBE (solid C), and only the favouring of that solid keeps this from counting. How much of it would form wasn't calculated. At 400 °C rev-vdW-DF2 favours solid C after Ru(cod)(CO)3, by 1.14 eV an atom. The model keeps such atoms on top, for another dose to remove, so a real film may be less pure, or that solid. The precursor's carbon has no sink in the model's main runs, so any that stays shuts the face, and limits the growth by assumption. A lack of deposition by the precursor alone, or a window's upper end, is therefore no sign that it's stable. In the other limit, if its carbon can also become graphite with no barrier, which may be too easy, the precursor alone first goes on depositing at 325 °C in rev-vdW-DF2. Only bare C atoms and chains become graphite, so any other fragments can jam the face, and delay that by over 100 K. At 325 to 375 °C in rev-vdW-DF2; 325 °C in r²SCAN+rVV10; 350 to 400 °C in optB88-vdW the cycles don't settle, but swing, and their mean is given. Such swings need the model's uniform layer, and may not be real.", "rev-vdW-DF2": 673.0, "r²SCAN+rVV10": 623.0, "optB88-vdW": 673.0, "RPBE": 723.0}, {"member": "NH3", "note": "With shared crowding, none. The cycles already deposit from 648 K in rev-vdW-DF2 (solid C), 698 K in r²SCAN+rVV10 (solid C), 648 K in optB88-vdW (solid C) and 823 K in RPBE (solid C), and only the favouring of that solid keeps this from counting. How much of it would form wasn't calculated. The precursor's carbon has no sink in the model's main runs, so any that stays shuts the face, and limits the growth by assumption. A lack of deposition by the precursor alone, or a window's upper end, is therefore no sign that it's stable. In the other limit, if its carbon can also become graphite with no barrier, which may be too easy, the precursor alone first goes on depositing at 325 °C in rev-vdW-DF2. Only bare C atoms and chains become graphite, so any other fragments can jam the face, and delay that by over 100 K. At 375 to 425 °C in rev-vdW-DF2; 375 to 400 °C in optB88-vdW the cycles don't settle, but swing, and their mean is given. Such swings need the model's uniform layer, and may not be real.", "rev-vdW-DF2": 698.0, "r²SCAN+rVV10": 748.0, "optB88-vdW": 723.0, "RPBE": 923.0}, {"member": "NH3 and then H2", "note": "With shared crowding, none. The cycles already deposit from 648 K in rev-vdW-DF2 (solid C), 623 K in r²SCAN+rVV10 (solid C), 648 K in optB88-vdW (solid C) and 673 K in RPBE (solid C), and only the favouring of that solid keeps this from counting. How much of it would form wasn't calculated. At 400 °C, in most or all of the last cycles, rev-vdW-DF2 favours solid C after Ru(cod)(CO)3, by 0.98 eV an atom; and C after NH3, by 0.33 eV an atom. The model keeps such atoms on top, for another dose to remove, so a real film may be less pure, or that solid. The precursor's carbon has no sink in the model's main runs, so any that stays shuts the face, and limits the growth by assumption. A lack of deposition by the precursor alone, or a window's upper end, is therefore no sign that it's stable. In the other limit, if its carbon can also become graphite with no barrier, which may be too easy, the precursor alone first goes on depositing at 325 °C in rev-vdW-DF2. Only bare C atoms and chains become graphite, so any other fragments can jam the face, and delay that by over 100 K. At 375 to 400 °C in rev-vdW-DF2; 350 °C in r²SCAN+rVV10; 350 to 425 °C in optB88-vdW the cycles don't settle, but swing, and their mean is given. Such swings need the model's uniform layer, and may not be real.", "rev-vdW-DF2": 673.0, "r²SCAN+rVV10": 748.0, "optB88-vdW": 698.0, "RPBE": 873.0}, {"member": "O2", "note": "With shared crowding, none. The cycles already deposit from 623 K in rev-vdW-DF2 (solid C), 598 K in r²SCAN+rVV10 (solid C) and 648 K in optB88-vdW (solid C), and only the favouring of that solid keeps this from counting. How much of it would form wasn't calculated. At 400 °C rev-vdW-DF2 favours solid C after Ru(cod)(CO)3, by 1.14 eV an atom; and RuO2 after O2, by 0.59 eV an atom. The model keeps such atoms on top, for another dose to remove, so a real film may be less pure, or that solid. The precursor's carbon has no sink in the model's main runs, so any that stays shuts the face, and limits the growth by assumption. A lack of deposition by the precursor alone, or a window's upper end, is therefore no sign that it's stable. In the other limit, if its carbon can also become graphite with no barrier, which may be too easy, the precursor alone first goes on depositing at 325 °C in rev-vdW-DF2. Only bare C atoms and chains become graphite, so any other fragments can jam the face, and delay that by over 100 K. RuO2 leaves as fast as its vapour pressure in the model allows at 500 °C in RPBE. That rate is an upper bound, and the pressure can be several powers of ten off, so any etching, onset or end of growth there is unsure. At 325 to 375 °C in rev-vdW-DF2; 325 °C in r²SCAN+rVV10; 350 to 400 °C in optB88-vdW; 375 to 400 °C in RPBE the cycles don't settle, but swing, and their mean is given. Such swings need the model's uniform layer, and may not be real. Up to 400 °C the film is etched as RuO4 in only some functionals (350 to 400 °C in RPBE), so that may be their error.", "rev-vdW-DF2": 673.0, "r²SCAN+rVV10": 623.0, "optB88-vdW": 673.0, "RPBE": 698.0}, {"member": "O2 and then CH3OH", "note": "With shared crowding, 923 K. At 350 °C rev-vdW-DF2 favours solid C after Ru(cod)(CO)3, by 0.89 eV an atom; and RuO2 after O2, by 0.64 eV an atom; and C after CH3OH, by 0.35 eV an atom. The model keeps such atoms on top, for another dose to remove, so a real film may be less pure, or that solid. The precursor's carbon has no sink in the model's main runs, so any that stays shuts the face, and limits the growth by assumption. A lack of deposition by the precursor alone, or a window's upper end, is therefore no sign that it's stable. In the other limit, if its carbon can also become graphite with no barrier, which may be too easy, the precursor alone first goes on depositing at 325 °C in rev-vdW-DF2. Only bare C atoms and chains become graphite, so any other fragments can jam the face, and delay that by over 100 K. RuO2 leaves as fast as its vapour pressure in the model allows at 500 °C in RPBE. That rate is an upper bound, and the pressure can be several powers of ten off, so any etching, onset or end of growth there is unsure. At 300 °C in optB88-vdW, where no growth is given, Ru starts to deposit within 200 more cycles, though perhaps not as the pure film. A functional was run so long at one temperature at most, so growth may start late at others too. At 300 °C in r²SCAN+rVV10; 375 to 400 °C in RPBE the cycles don't settle, but swing, and their mean is given. Such swings need the model's uniform layer, and may not be real. Up to 400 °C the film is etched as RuO4 in only some functionals (350 to 400 °C in RPBE), so that may be their error.", "rev-vdW-DF2": 573.0, "r²SCAN+rVV10": 448.0, "optB88-vdW": 598.0, "RPBE": 698.0}, {"member": "O2 and then H2", "note": "With shared crowding, 848 K. The cycles already deposit from 623 K in optB88-vdW (solid C), and only the favouring of that solid keeps this from counting. How much of it would form wasn't calculated. At 350 °C rev-vdW-DF2 favours solid C after Ru(cod)(CO)3, by 0.88 eV an atom; and RuO2 after O2, by 0.64 eV an atom. The model keeps such atoms on top, for another dose to remove, so a real film may be less pure, or that solid. The precursor's carbon has no sink in the model's main runs, so any that stays shuts the face, and limits the growth by assumption. A lack of deposition by the precursor alone, or a window's upper end, is therefore no sign that it's stable. In the other limit, if its carbon can also become graphite with no barrier, which may be too easy, the precursor alone first goes on depositing at 325 °C in rev-vdW-DF2. Only bare C atoms and chains become graphite, so any other fragments can jam the face, and delay that by over 100 K. RuO2 leaves as fast as its vapour pressure in the model allows at 500 °C in RPBE. That rate is an upper bound, and the pressure can be several powers of ten off, so any etching, onset or end of growth there is unsure. At 300 °C in rev-vdW-DF2; 325 to 375 °C in optB88-vdW; 350 to 400 °C in RPBE the cycles don't settle, but swing, and their mean is given. Such swings need the model's uniform layer, and may not be real. Up to 400 °C the film is etched as RuO4 in only some functionals (375 °C in RPBE), so that may be their error.", "rev-vdW-DF2": 573.0, "r²SCAN+rVV10": 598.0, "optB88-vdW": 648.0, "RPBE": 698.0}, {"member": "O2 and then NH3", "note": "With shared crowding, 748 K. The cycles already deposit from 623 K in rev-vdW-DF2 (solid C), 598 K in r²SCAN+rVV10 (solid C) and 623 K in optB88-vdW (solid C), and only the favouring of that solid keeps this from counting. How much of it would form wasn't calculated. At 400 °C rev-vdW-DF2 favours solid C after Ru(cod)(CO)3, by 1.14 eV an atom; and RuO2 after O2, by 0.59 eV an atom; and RuO2 after NH3, by 0.32 eV an atom. The model keeps such atoms on top, for another dose to remove, so a real film may be less pure, or that solid. The precursor's carbon has no sink in the model's main runs, so any that stays shuts the face, and limits the growth by assumption. A lack of deposition by the precursor alone, or a window's upper end, is therefore no sign that it's stable. In the other limit, if its carbon can also become graphite with no barrier, which may be too easy, the precursor alone first goes on depositing at 325 °C in rev-vdW-DF2. Only bare C atoms and chains become graphite, so any other fragments can jam the face, and delay that by over 100 K. RuO2 leaves as fast as its vapour pressure in the model allows at 500 °C in RPBE. That rate is an upper bound, and the pressure can be several powers of ten off, so any etching, onset or end of growth there is unsure. At 325 to 375 °C in rev-vdW-DF2; 300 to 325 °C in r²SCAN+rVV10; 325 to 375 °C in optB88-vdW; 375 to 400 °C in RPBE the cycles don't settle, but swing, and their mean is given. Such swings need the model's uniform layer, and may not be real. Up to 400 °C the film is etched as RuO4 in only some functionals (350 to 400 °C in RPBE), so that may be their error.", "rev-vdW-DF2": 648.0, "r²SCAN+rVV10": 623.0, "optB88-vdW": 673.0, "RPBE": 698.0}, {"member": "O3", "note": "With shared crowding, none. The cycles already deposit from 623 K in rev-vdW-DF2 (solid C), 598 K in r²SCAN+rVV10 (solid C) and 648 K in optB88-vdW (solid C), and only the favouring of that solid keeps this from counting. How much of it would form wasn't calculated. At 400 °C rev-vdW-DF2 favours solid C after Ru(cod)(CO)3, by 1.14 eV an atom; and RuO2 after O3, by 0.73 eV an atom. The model keeps such atoms on top, for another dose to remove, so a real film may be less pure, or that solid. The precursor's carbon has no sink in the model's main runs, so any that stays shuts the face, and limits the growth by assumption. A lack of deposition by the precursor alone, or a window's upper end, is therefore no sign that it's stable. In the other limit, if its carbon can also become graphite with no barrier, which may be too easy, the precursor alone first goes on depositing at 325 °C in rev-vdW-DF2. Only bare C atoms and chains become graphite, so any other fragments can jam the face, and delay that by over 100 K. At 325 to 375 °C in rev-vdW-DF2; 325 °C in r²SCAN+rVV10; 350 to 400 °C in optB88-vdW; 375 to 400 °C in RPBE the cycles don't settle, but swing, and their mean is given. Such swings need the model's uniform layer, and may not be real. Up to 400 °C the film is etched as RuO4 in only some functionals (350 to 400 °C in RPBE), so that may be their error.", "rev-vdW-DF2": 673.0, "r²SCAN+rVV10": 623.0, "optB88-vdW": 673.0, "RPBE": 698.0}, {"member": "O3 and then H2", "note": "With shared crowding, 848 K. The cycles already deposit from 623 K in optB88-vdW (solid C), and only the favouring of that solid keeps this from counting. How much of it would form wasn't calculated. At 350 °C rev-vdW-DF2 favours solid C after Ru(cod)(CO)3, by 0.88 eV an atom; and RuO2 after O3, by 0.77 eV an atom. The model keeps such atoms on top, for another dose to remove, so a real film may be less pure, or that solid. The precursor's carbon has no sink in the model's main runs, so any that stays shuts the face, and limits the growth by assumption. A lack of deposition by the precursor alone, or a window's upper end, is therefore no sign that it's stable. In the other limit, if its carbon can also become graphite with no barrier, which may be too easy, the precursor alone first goes on depositing at 325 °C in rev-vdW-DF2. Only bare C atoms and chains become graphite, so any other fragments can jam the face, and delay that by over 100 K. At 300 °C in rev-vdW-DF2; 325 to 375 °C in optB88-vdW; 350 to 400 °C in RPBE the cycles don't settle, but swing, and their mean is given. Such swings need the model's uniform layer, and may not be real. Up to 400 °C the film is etched as RuO4 in only some functionals (375 °C in RPBE), so that may be their error.", "rev-vdW-DF2": 573.0, "r²SCAN+rVV10": 598.0, "optB88-vdW": 648.0, "RPBE": 698.0}, {"member": "chd", "note": "None up to 923 K in rev-vdW-DF2, r²SCAN+rVV10, optB88-vdW and RPBE. In rev-vdW-DF2, r²SCAN+rVV10 and optB88-vdW it may lie at a temperature above 673 K whose equations couldn't be integrated. The precursor's carbon has no sink in the model's main runs, so any that stays shuts the face, and limits the growth by assumption. A lack of deposition by the precursor alone, or a window's upper end, is therefore no sign that it's stable. In the other limit, if its carbon can also become graphite with no barrier, which may be too easy, the precursor alone first goes on depositing at 325 °C in rev-vdW-DF2. Only bare C atoms and chains become graphite, so any other fragments can jam the face, and delay that by over 100 K."}], "agreement": {"margin": 25.0, "all methods but RPBE": {"on_each_member's_sign": {"agree": 12, "disagree": 0}, "on_each_pair's_order": {"agree": 19, "disagree": 0, "too_close_to_tell": 47}}, "all methods": {"on_each_member's_sign": {"agree": 12, "disagree": 0}, "on_each_pair's_order": {"agree": 14, "disagree": 0, "too_close_to_tell": 52}}, "r²SCAN+rVV10 against rev-vdW-DF2": {"on_each_member's_sign": {"agree": 12, "disagree": 0}, "on_each_pair's_order": {"agree": 22, "disagree": 0, "too_close_to_tell": 44}, "mean_difference": -2.08, "mean_absolute_difference_as_percent_of_the_mean_size": 7.5, "mean_absolute_difference_in_changes_between_members_as_percent_of_their_mean_size": 125.4}, "optB88-vdW against rev-vdW-DF2": {"on_each_member's_sign": {"agree": 12, "disagree": 0}, "on_each_pair's_order": {"agree": 19, "disagree": 0, "too_close_to_tell": 47}, "mean_difference": 29.2, "mean_absolute_difference_as_percent_of_the_mean_size": 4.6, "mean_absolute_difference_in_changes_between_members_as_percent_of_their_mean_size": 53.6}, "RPBE against rev-vdW-DF2": {"on_each_member's_sign": {"agree": 12, "disagree": 0}, "on_each_pair's_order": {"agree": 14, "disagree": 0, "too_close_to_tell": 52}, "mean_difference": 104.0, "mean_absolute_difference_as_percent_of_the_mean_size": 16.3, "mean_absolute_difference_in_changes_between_members_as_percent_of_their_mean_size": 142.0}}}, {"quantity": "the width of the film's window of self-limited growth up to 400 °C, in K (25 for each temperature in it)", "methods_and_checks": ["Our own mean-field simulations of thermal ALD on one face of the film, every 25 °C from 50 to 650 °C, with rate constants from plane-wave DFT: rev-vdW-DF2's structures and vibrations, and each functional's single points. Doses are 10 Pa of the precursor for 2 s and 100 Pa of each co-reactant for 10 s. optB88-vdW is close kin to rev-vdW-DF2, and RPBE has no dispersion, which can give a molecule a false barrier to landing. The model has only the film's own surface and buries free carbon only where a quantity says so, so it can miss the decomposition that ends a real window. It assumes that by-products never return, so that an uphill cycle can run, that a dose of Si or B limits itself, and that just one layer of a compound film can react in a cycle, and mixes freely. It also assumes that H and a co-reactant's own species don't crowd the precursor's, though in DFT's layers they do. Many windows rest on that, so a note gives rev-vdW-DF2's value with shared crowding where it differs. Each cycle has its own list of steps, whose choice can change a carbon-bearing precursor's growth hundreds of times, and decide whether there is any. A full layer can jam, since a step's products need their whole size in it, which can give a false lack of growth. Growth can be very sensitive to those sizes: making one residue 7% smaller cut one cycle's a hundredfold, and giving fragments that differ only in H their own sizes, in place of one, moved some onsets by over 200 K, in several functionals alike. Growth counts as the film's where it's near its composition, the precursor doesn't go on depositing with its residues, and no one foreign solid stays favoured, with over one atom a nm² of its foreign elements on the face, through all the doses (in unlimited growth, the precursor's) of the last cycle, or of most of the last ones where they swing. One usually is after some dose, so a real film may be impure. Growth doesn't count as self-limited where a longer dose of the precursor, or of a co-reactant with Al or Zn, was found to raise the deposit steeply, to several layers. All four functionals put every checked deposition from a halide, a carbonyl or RuO4 too far uphill, by about half of its enthalpy's mean size, so a lack of growth, or etching, may be false even where they agree. This model missed our pass mark against published processes (70% of each outcome right, and temperatures within 50 K, better than guessing their median and 75% in order). So did an earlier version, whose cases guided its changes. It ran at its own doses, on flat faces, and is fitted to no case, but wasn't built blind to any. Growth counted, self-limited or not, at any temperature that the paper tried, unless one foreign solid stayed favoured. The figures are rev-vdW-DF2's. Its new cases are too few for a pass. Of 6 processes that grew the metal, it grew it in 3, but all of those are just old cases with one more dose. In 6 that grew an oxide or a nitride, it grew no metal, but nothing else either. For 7 precursors, its temperatures of decomposition were a mean 219 K from the published ones (42% of the absolute temperature; +162 K with its sign), or 120 K (23%; +40 K) if their carbon can become graphite, against 85 K for guessing their median. Many of the published ones are only upper bounds, and one is disputed. On the old cases, which are no test of the changes, it grew the metal in 19 of the 24 that did (RPBE in 4, and rev-vdW-DF2 in 2 if every adsorbate crowds every other), and wrongly in 3 of the 11 that didn't. It was off by 78 K (16%; +58 K) in 18 lowest reported temperatures of growth, against 47 K for guessing, and by 267 K (50%; +255 K) in 8 of decomposition, or 126 K (24%; +37 K) with graphite, against 86 K. Temperatures outside 50 to 650 °C count as those ends, and without graphite 9 of the 15 precursors didn't decompose below 650 °C. Most of the processes that grew the metal burn the ligands of Ru, Rh or Ir, and none confirms the model's growth from a chloride, or of a silicide or an aluminide. The model also missed our pass mark on published processes for Co, Cu, Ni, Pt, W and four nitrides, with no silicide or aluminide among them. They were listed beforehand, but the model was then changed after runs on closely related cycles, and a few weren't calculated. In rev-vdW-DF2 it grew the metal in 13 of 15 that did (7 if every adsorbate crowds every other, and 4 in RPBE), though two of those were only a Cu precursor's own decomposition. The count stayed at 13 until more of nitrogen's steps were added, which made it 14, but that came after these results had been seen, so the gain is no test. It grew the metal in just 2 of 12 more that had been set aside as poorer tests. It grew a conducting nitride in 2 of 10 that did, and only from 450 °C. Of 28 that gave an oxide, another nitride or nothing, it wrongly grew the conductor in 11 (4 with that crowding), and nothing in 14. With O₂ or O₃ as the only co-reactant, all 12 processes of Co, Cu, Ni and W really gave oxides, but it gave the metal in 7. It was off by a mean 122 K (23% of the absolute temperature; +89 K with its sign) in 11 lowest reported temperatures of growth, most of all on the nitrides, against 79 K for guessing their median. In 11 temperatures of decomposition, many only bounds and none on Cu or Ni, it was off by 264 K (51%; +264 K), or 135 K (26%; +84 K) with graphite, against 66 K. Those figures count as 650 °C the 2 that didn't grow below that, and the 7 that didn't decompose (1 with graphite)."], "members": [{"member": "(CH3)2NNH2", "note": "The precursor's carbon has no sink in the model's main runs, so any that stays shuts the face, and limits the growth by assumption. A lack of deposition by the precursor alone, or a window's upper end, is therefore no sign that it's stable. In the other limit, if its carbon can also become graphite with no barrier, which may be too easy, the precursor alone first goes on depositing at 325 °C in rev-vdW-DF2. Only bare C atoms and chains become graphite, so any other fragments can jam the face, and delay that by over 100 K.", "rev-vdW-DF2": 0.0, "r²SCAN+rVV10": 0.0, "optB88-vdW": 0.0, "RPBE": 0.0}, {"member": "(CH3)3CNH2", "note": "The precursor's carbon has no sink in the model's main runs, so any that stays shuts the face, and limits the growth by assumption. A lack of deposition by the precursor alone, or a window's upper end, is therefore no sign that it's stable. In the other limit, if its carbon can also become graphite with no barrier, which may be too easy, the precursor alone first goes on depositing at 325 °C in rev-vdW-DF2. Only bare C atoms and chains become graphite, so any other fragments can jam the face, and delay that by over 100 K.", "rev-vdW-DF2": 0.0, "r²SCAN+rVV10": 0.0, "optB88-vdW": 0.0, "RPBE": 0.0}, {"member": "CH3CH(CH3)OH", "note": "The precursor's carbon has no sink in the model's main runs, so any that stays shuts the face, and limits the growth by assumption. A lack of deposition by the precursor alone, or a window's upper end, is therefore no sign that it's stable. In the other limit, if its carbon can also become graphite with no barrier, which may be too easy, the precursor alone first goes on depositing at 325 °C in rev-vdW-DF2. Only bare C atoms and chains become graphite, so any other fragments can jam the face, and delay that by over 100 K.", "rev-vdW-DF2": 0.0, "r²SCAN+rVV10": 0.0, "optB88-vdW": 0.0, "RPBE": 0.0}, {"member": "CH3CH2I and then H2", "note": "The precursor's carbon has no sink in the model's main runs, so any that stays shuts the face, and limits the growth by assumption. A lack of deposition by the precursor alone, or a window's upper end, is therefore no sign that it's stable. In the other limit, if its carbon can also become graphite with no barrier, which may be too easy, the precursor alone first goes on depositing at 325 °C in rev-vdW-DF2. Only bare C atoms and chains become graphite, so any other fragments can jam the face, and delay that by over 100 K. At 350 °C in r²SCAN+rVV10; 350 °C in optB88-vdW the cycles don't settle, but swing, and their mean is given. Such swings need the model's uniform layer, and may not be real.", "rev-vdW-DF2": 0.0, "r²SCAN+rVV10": 0.0, "optB88-vdW": 0.0, "RPBE": 0.0}, {"member": "CH3CH2OH", "note": "The precursor's carbon has no sink in the model's main runs, so any that stays shuts the face, and limits the growth by assumption. A lack of deposition by the precursor alone, or a window's upper end, is therefore no sign that it's stable. In the other limit, if its carbon can also become graphite with no barrier, which may be too easy, the precursor alone first goes on depositing at 325 °C in rev-vdW-DF2. Only bare C atoms and chains become graphite, so any other fragments can jam the face, and delay that by over 100 K.", "rev-vdW-DF2": 0.0, "r²SCAN+rVV10": 0.0, "optB88-vdW": 0.0, "RPBE": 0.0}, {"member": "CH3OH", "note": "The precursor's carbon has no sink in the model's main runs, so any that stays shuts the face, and limits the growth by assumption. A lack of deposition by the precursor alone, or a window's upper end, is therefore no sign that it's stable. In the other limit, if its carbon can also become graphite with no barrier, which may be too easy, the precursor alone first goes on depositing at 325 °C in rev-vdW-DF2. Only bare C atoms and chains become graphite, so any other fragments can jam the face, and delay that by over 100 K.", "rev-vdW-DF2": 0.0, "r²SCAN+rVV10": 0.0, "optB88-vdW": 0.0, "RPBE": 0.0}, {"member": "H2", "note": "The precursor's carbon has no sink in the model's main runs, so any that stays shuts the face, and limits the growth by assumption. A lack of deposition by the precursor alone, or a window's upper end, is therefore no sign that it's stable. In the other limit, if its carbon can also become graphite with no barrier, which may be too easy, the precursor alone first goes on depositing at 325 °C in rev-vdW-DF2. Only bare C atoms and chains become graphite, so any other fragments can jam the face, and delay that by over 100 K. At 350 °C in r²SCAN+rVV10; 350 °C in optB88-vdW the cycles don't settle, but swing, and their mean is given. Such swings need the model's uniform layer, and may not be real.", "rev-vdW-DF2": 0.0, "r²SCAN+rVV10": 0.0, "optB88-vdW": 0.0, "RPBE": 0.0}, {"member": "H2O", "note": "With shared crowding, 0 K. The precursor's own deposition leaves 0 K of rev-vdW-DF2's window if its carbon can also become graphite with no barrier. At 375 °C rev-vdW-DF2 favours solid C after Ru(cod)(CO)3, by 0.88 eV an atom; and RuO2 after H2O, by 0.20 eV an atom. The model keeps such atoms on top, for another dose to remove, so a real film may be less pure, or that solid. The precursor's carbon has no sink in the model's main runs, so any that stays shuts the face, and limits the growth by assumption. A lack of deposition by the precursor alone, or a window's upper end, is therefore no sign that it's stable. In the other limit, if its carbon can also become graphite with no barrier, which may be too easy, the precursor alone first goes on depositing at 325 °C in rev-vdW-DF2. Only bare C atoms and chains become graphite, so any other fragments can jam the face, and delay that by over 100 K. At 350 °C in RPBE, where no growth is given, Ru starts to deposit within 200 more cycles, though perhaps not as the pure film. A functional was run so long at one temperature at most, so growth may start late at others too. At 300 °C in rev-vdW-DF2; 325 °C in r²SCAN+rVV10; 325 to 375 °C in optB88-vdW; 450 °C in RPBE the cycles don't settle, but swing, and their mean is given. Such swings need the model's uniform layer, and may not be real.", "rev-vdW-DF2": 100.0, "r²SCAN+rVV10": 75.0, "optB88-vdW": 50.0, "RPBE": 0.0}, {"member": "HCHO", "note": "The precursor's carbon has no sink in the model's main runs, so any that stays shuts the face, and limits the growth by assumption. A lack of deposition by the precursor alone, or a window's upper end, is therefore no sign that it's stable. In the other limit, if its carbon can also become graphite with no barrier, which may be too easy, the precursor alone first goes on depositing at 325 °C in rev-vdW-DF2. Only bare C atoms and chains become graphite, so any other fragments can jam the face, and delay that by over 100 K.", "rev-vdW-DF2": 0.0, "r²SCAN+rVV10": 0.0, "optB88-vdW": 0.0, "RPBE": 0.0}, {"member": "HCOOH", "note": "With shared crowding, 0 K. The precursor's own deposition leaves 0 K of rev-vdW-DF2's window if its carbon can also become graphite with no barrier. At 400 °C rev-vdW-DF2 favours solid C after Ru(cod)(CO)3, by 1.04 eV an atom. The model keeps such atoms on top, for another dose to remove, so a real film may be less pure, or that solid. The precursor's carbon has no sink in the model's main runs, so any that stays shuts the face, and limits the growth by assumption. A lack of deposition by the precursor alone, or a window's upper end, is therefore no sign that it's stable. In the other limit, if its carbon can also become graphite with no barrier, which may be too easy, the precursor alone first goes on depositing at 325 °C in rev-vdW-DF2. Only bare C atoms and chains become graphite, so any other fragments can jam the face, and delay that by over 100 K. At 325 °C in rev-vdW-DF2; 400 °C in optB88-vdW the cycles don't settle, but swing, and their mean is given. Such swings need the model's uniform layer, and may not be real.", "rev-vdW-DF2": 25.0, "r²SCAN+rVV10": 0.0, "optB88-vdW": 0.0, "RPBE": 0.0}, {"member": "HI and then H2", "note": "The precursor's carbon has no sink in the model's main runs, so any that stays shuts the face, and limits the growth by assumption. A lack of deposition by the precursor alone, or a window's upper end, is therefore no sign that it's stable. In the other limit, if its carbon can also become graphite with no barrier, which may be too easy, the precursor alone first goes on depositing at 325 °C in rev-vdW-DF2. Only bare C atoms and chains become graphite, so any other fragments can jam the face, and delay that by over 100 K. At 350 °C in r²SCAN+rVV10; 350 °C in optB88-vdW the cycles don't settle, but swing, and their mean is given. Such swings need the model's uniform layer, and may not be real.", "rev-vdW-DF2": 0.0, "r²SCAN+rVV10": 0.0, "optB88-vdW": 0.0, "RPBE": 0.0}, {"member": "N2H4", "note": "With shared crowding, 0 K. The precursor's own deposition leaves 0 K of rev-vdW-DF2's window if its carbon can also become graphite with no barrier. At 400 °C rev-vdW-DF2 favours solid C after Ru(cod)(CO)3, by 1.04 eV an atom. The model keeps such atoms on top, for another dose to remove, so a real film may be less pure, or that solid. The precursor's carbon has no sink in the model's main runs, so any that stays shuts the face, and limits the growth by assumption. A lack of deposition by the precursor alone, or a window's upper end, is therefore no sign that it's stable. In the other limit, if its carbon can also become graphite with no barrier, which may be too easy, the precursor alone first goes on depositing at 325 °C in rev-vdW-DF2. Only bare C atoms and chains become graphite, so any other fragments can jam the face, and delay that by over 100 K. At 375 °C in rev-vdW-DF2; 400 to 425 °C in r²SCAN+rVV10; 350 to 400 °C in optB88-vdW; 400 °C in RPBE the cycles don't settle, but swing, and their mean is given. Such swings need the model's uniform layer, and may not be real.", "rev-vdW-DF2": 50.0, "r²SCAN+rVV10": 0.0, "optB88-vdW": 25.0, "RPBE": 0.0}, {"member": "N2O", "note": "With shared crowding, 0 K. The precursor's own deposition leaves 0 K of rev-vdW-DF2's window if its carbon can also become graphite with no barrier. At 400 °C rev-vdW-DF2 favours solid C after Ru(cod)(CO)3, by 1.14 eV an atom. The model keeps such atoms on top, for another dose to remove, so a real film may be less pure, or that solid. The precursor's carbon has no sink in the model's main runs, so any that stays shuts the face, and limits the growth by assumption. A lack of deposition by the precursor alone, or a window's upper end, is therefore no sign that it's stable. In the other limit, if its carbon can also become graphite with no barrier, which may be too easy, the precursor alone first goes on depositing at 325 °C in rev-vdW-DF2. Only bare C atoms and chains become graphite, so any other fragments can jam the face, and delay that by over 100 K. At 325 to 375 °C in rev-vdW-DF2; 325 °C in r²SCAN+rVV10; 350 to 400 °C in optB88-vdW the cycles don't settle, but swing, and their mean is given. Such swings need the model's uniform layer, and may not be real.", "rev-vdW-DF2": 25.0, "r²SCAN+rVV10": 75.0, "optB88-vdW": 25.0, "RPBE": 0.0}, {"member": "NH3", "note": "The precursor's carbon has no sink in the model's main runs, so any that stays shuts the face, and limits the growth by assumption. A lack of deposition by the precursor alone, or a window's upper end, is therefore no sign that it's stable. In the other limit, if its carbon can also become graphite with no barrier, which may be too easy, the precursor alone first goes on depositing at 325 °C in rev-vdW-DF2. Only bare C atoms and chains become graphite, so any other fragments can jam the face, and delay that by over 100 K. At 375 to 425 °C in rev-vdW-DF2; 375 to 400 °C in optB88-vdW the cycles don't settle, but swing, and their mean is given. Such swings need the model's uniform layer, and may not be real.", "rev-vdW-DF2": 0.0, "r²SCAN+rVV10": 0.0, "optB88-vdW": 0.0, "RPBE": 0.0}, {"member": "NH3 and then H2", "note": "With shared crowding, 0 K. The precursor's own deposition leaves 0 K of rev-vdW-DF2's window if its carbon can also become graphite with no barrier. At 400 °C, in most or all of the last cycles, rev-vdW-DF2 favours solid C after Ru(cod)(CO)3, by 0.98 eV an atom; and C after NH3, by 0.33 eV an atom. The model keeps such atoms on top, for another dose to remove, so a real film may be less pure, or that solid. The precursor's carbon has no sink in the model's main runs, so any that stays shuts the face, and limits the growth by assumption. A lack of deposition by the precursor alone, or a window's upper end, is therefore no sign that it's stable. In the other limit, if its carbon can also become graphite with no barrier, which may be too easy, the precursor alone first goes on depositing at 325 °C in rev-vdW-DF2. Only bare C atoms and chains become graphite, so any other fragments can jam the face, and delay that by over 100 K. At 375 to 400 °C in rev-vdW-DF2; 350 °C in r²SCAN+rVV10; 350 to 425 °C in optB88-vdW the cycles don't settle, but swing, and their mean is given. Such swings need the model's uniform layer, and may not be real.", "rev-vdW-DF2": 25.0, "r²SCAN+rVV10": 0.0, "optB88-vdW": 0.0, "RPBE": 0.0}, {"member": "O2", "note": "With shared crowding, 0 K. The precursor's own deposition leaves 0 K of rev-vdW-DF2's window if its carbon can also become graphite with no barrier. At 400 °C rev-vdW-DF2 favours solid C after Ru(cod)(CO)3, by 1.14 eV an atom; and RuO2 after O2, by 0.59 eV an atom. The model keeps such atoms on top, for another dose to remove, so a real film may be less pure, or that solid. The precursor's carbon has no sink in the model's main runs, so any that stays shuts the face, and limits the growth by assumption. A lack of deposition by the precursor alone, or a window's upper end, is therefore no sign that it's stable. In the other limit, if its carbon can also become graphite with no barrier, which may be too easy, the precursor alone first goes on depositing at 325 °C in rev-vdW-DF2. Only bare C atoms and chains become graphite, so any other fragments can jam the face, and delay that by over 100 K. RuO2 leaves as fast as its vapour pressure in the model allows at 500 °C in RPBE. That rate is an upper bound, and the pressure can be several powers of ten off, so any etching, onset or end of growth there is unsure. At 325 to 375 °C in rev-vdW-DF2; 325 °C in r²SCAN+rVV10; 350 to 400 °C in optB88-vdW; 375 to 400 °C in RPBE the cycles don't settle, but swing, and their mean is given. Such swings need the model's uniform layer, and may not be real. Up to 400 °C the film is etched as RuO4 in only some functionals (350 to 400 °C in RPBE), so that may be their error.", "rev-vdW-DF2": 25.0, "r²SCAN+rVV10": 75.0, "optB88-vdW": 25.0, "RPBE": 0.0}, {"member": "O2 and then CH3OH", "note": "With shared crowding, 0 K. The precursor's own deposition leaves 25 K of rev-vdW-DF2's window if its carbon can also become graphite with no barrier. At 350 °C rev-vdW-DF2 favours solid C after Ru(cod)(CO)3, by 0.89 eV an atom; and RuO2 after O2, by 0.64 eV an atom; and C after CH3OH, by 0.35 eV an atom. The model keeps such atoms on top, for another dose to remove, so a real film may be less pure, or that solid. The precursor's carbon has no sink in the model's main runs, so any that stays shuts the face, and limits the growth by assumption. A lack of deposition by the precursor alone, or a window's upper end, is therefore no sign that it's stable. In the other limit, if its carbon can also become graphite with no barrier, which may be too easy, the precursor alone first goes on depositing at 325 °C in rev-vdW-DF2. Only bare C atoms and chains become graphite, so any other fragments can jam the face, and delay that by over 100 K. RuO2 leaves as fast as its vapour pressure in the model allows at 500 °C in RPBE. That rate is an upper bound, and the pressure can be several powers of ten off, so any etching, onset or end of growth there is unsure. At 300 °C in optB88-vdW, where no growth is given, Ru starts to deposit within 200 more cycles, though perhaps not as the pure film. A functional was run so long at one temperature at most, so growth may start late at others too. At 300 °C in r²SCAN+rVV10; 375 to 400 °C in RPBE the cycles don't settle, but swing, and their mean is given. Such swings need the model's uniform layer, and may not be real. Up to 400 °C the film is etched as RuO4 in only some functionals (350 to 400 °C in RPBE), so that may be their error.", "rev-vdW-DF2": 125.0, "r²SCAN+rVV10": 125.0, "optB88-vdW": 100.0, "RPBE": 0.0}, {"member": "O2 and then H2", "note": "With shared crowding, 0 K. The precursor's own deposition leaves 25 K of rev-vdW-DF2's window if its carbon can also become graphite with no barrier. At 350 °C rev-vdW-DF2 favours solid C after Ru(cod)(CO)3, by 0.88 eV an atom; and RuO2 after O2, by 0.64 eV an atom. The model keeps such atoms on top, for another dose to remove, so a real film may be less pure, or that solid. The precursor's carbon has no sink in the model's main runs, so any that stays shuts the face, and limits the growth by assumption. A lack of deposition by the precursor alone, or a window's upper end, is therefore no sign that it's stable. In the other limit, if its carbon can also become graphite with no barrier, which may be too easy, the precursor alone first goes on depositing at 325 °C in rev-vdW-DF2. Only bare C atoms and chains become graphite, so any other fragments can jam the face, and delay that by over 100 K. RuO2 leaves as fast as its vapour pressure in the model allows at 500 °C in RPBE. That rate is an upper bound, and the pressure can be several powers of ten off, so any etching, onset or end of growth there is unsure. At 300 °C in rev-vdW-DF2; 325 to 375 °C in optB88-vdW; 350 to 400 °C in RPBE the cycles don't settle, but swing, and their mean is given. Such swings need the model's uniform layer, and may not be real. Up to 400 °C the film is etched as RuO4 in only some functionals (375 °C in RPBE), so that may be their error.", "rev-vdW-DF2": 125.0, "r²SCAN+rVV10": 100.0, "optB88-vdW": 50.0, "RPBE": 0.0}, {"member": "O2 and then NH3", "note": "With shared crowding, 0 K. The precursor's own deposition leaves 0 K of rev-vdW-DF2's window if its carbon can also become graphite with no barrier. At 400 °C rev-vdW-DF2 favours solid C after Ru(cod)(CO)3, by 1.14 eV an atom; and RuO2 after O2, by 0.59 eV an atom; and RuO2 after NH3, by 0.32 eV an atom. The model keeps such atoms on top, for another dose to remove, so a real film may be less pure, or that solid. The precursor's carbon has no sink in the model's main runs, so any that stays shuts the face, and limits the growth by assumption. A lack of deposition by the precursor alone, or a window's upper end, is therefore no sign that it's stable. In the other limit, if its carbon can also become graphite with no barrier, which may be too easy, the precursor alone first goes on depositing at 325 °C in rev-vdW-DF2. Only bare C atoms and chains become graphite, so any other fragments can jam the face, and delay that by over 100 K. RuO2 leaves as fast as its vapour pressure in the model allows at 500 °C in RPBE. That rate is an upper bound, and the pressure can be several powers of ten off, so any etching, onset or end of growth there is unsure. At 325 to 375 °C in rev-vdW-DF2; 300 to 325 °C in r²SCAN+rVV10; 325 to 375 °C in optB88-vdW; 375 to 400 °C in RPBE the cycles don't settle, but swing, and their mean is given. Such swings need the model's uniform layer, and may not be real. Up to 400 °C the film is etched as RuO4 in only some functionals (350 to 400 °C in RPBE), so that may be their error.", "rev-vdW-DF2": 50.0, "r²SCAN+rVV10": 75.0, "optB88-vdW": 25.0, "RPBE": 0.0}, {"member": "O3", "note": "With shared crowding, 0 K. The precursor's own deposition leaves 0 K of rev-vdW-DF2's window if its carbon can also become graphite with no barrier. At 400 °C rev-vdW-DF2 favours solid C after Ru(cod)(CO)3, by 1.14 eV an atom; and RuO2 after O3, by 0.73 eV an atom. The model keeps such atoms on top, for another dose to remove, so a real film may be less pure, or that solid. The precursor's carbon has no sink in the model's main runs, so any that stays shuts the face, and limits the growth by assumption. A lack of deposition by the precursor alone, or a window's upper end, is therefore no sign that it's stable. In the other limit, if its carbon can also become graphite with no barrier, which may be too easy, the precursor alone first goes on depositing at 325 °C in rev-vdW-DF2. Only bare C atoms and chains become graphite, so any other fragments can jam the face, and delay that by over 100 K. At 325 to 375 °C in rev-vdW-DF2; 325 °C in r²SCAN+rVV10; 350 to 400 °C in optB88-vdW; 375 to 400 °C in RPBE the cycles don't settle, but swing, and their mean is given. Such swings need the model's uniform layer, and may not be real. Up to 400 °C the film is etched as RuO4 in only some functionals (350 to 400 °C in RPBE), so that may be their error.", "rev-vdW-DF2": 25.0, "r²SCAN+rVV10": 75.0, "optB88-vdW": 25.0, "RPBE": 0.0}, {"member": "O3 and then H2", "note": "With shared crowding, 0 K. The precursor's own deposition leaves 25 K of rev-vdW-DF2's window if its carbon can also become graphite with no barrier. At 350 °C rev-vdW-DF2 favours solid C after Ru(cod)(CO)3, by 0.88 eV an atom; and RuO2 after O3, by 0.77 eV an atom. The model keeps such atoms on top, for another dose to remove, so a real film may be less pure, or that solid. The precursor's carbon has no sink in the model's main runs, so any that stays shuts the face, and limits the growth by assumption. A lack of deposition by the precursor alone, or a window's upper end, is therefore no sign that it's stable. In the other limit, if its carbon can also become graphite with no barrier, which may be too easy, the precursor alone first goes on depositing at 325 °C in rev-vdW-DF2. Only bare C atoms and chains become graphite, so any other fragments can jam the face, and delay that by over 100 K. At 300 °C in rev-vdW-DF2; 325 to 375 °C in optB88-vdW; 350 to 400 °C in RPBE the cycles don't settle, but swing, and their mean is given. Such swings need the model's uniform layer, and may not be real. Up to 400 °C the film is etched as RuO4 in only some functionals (375 °C in RPBE), so that may be their error.", "rev-vdW-DF2": 125.0, "r²SCAN+rVV10": 100.0, "optB88-vdW": 50.0, "RPBE": 0.0}, {"member": "chd", "note": "The precursor's carbon has no sink in the model's main runs, so any that stays shuts the face, and limits the growth by assumption. A lack of deposition by the precursor alone, or a window's upper end, is therefore no sign that it's stable. In the other limit, if its carbon can also become graphite with no barrier, which may be too easy, the precursor alone first goes on depositing at 325 °C in rev-vdW-DF2. Only bare C atoms and chains become graphite, so any other fragments can jam the face, and delay that by over 100 K.", "rev-vdW-DF2": 0.0, "r²SCAN+rVV10": 0.0, "optB88-vdW": 0.0, "RPBE": 0.0}], "agreement": {"margin": 25.0, "all methods but RPBE": {"on_each_member's_sign": {"agree": 4, "disagree": 0, "too_close_to_tell": 18}, "on_each_pair's_order": {"agree": 57, "disagree": 0, "too_close_to_tell": 174}}, "all methods": {"on_each_member's_sign": {"agree": 0, "disagree": 0, "too_close_to_tell": 22}, "on_each_pair's_order": {"agree": 0, "disagree": 0, "too_close_to_tell": 231}}, "r²SCAN+rVV10 against rev-vdW-DF2": {"on_each_member's_sign": {"agree": 5, "disagree": 0, "too_close_to_tell": 17}, "on_each_pair's_order": {"agree": 71, "disagree": 0, "too_close_to_tell": 160}, "mean_difference": 0.0, "mean_absolute_difference_as_percent_of_the_mean_size": 50.0, "mean_absolute_difference_in_changes_between_members_as_percent_of_their_mean_size": 58.9}, "optB88-vdW against rev-vdW-DF2": {"on_each_member's_sign": {"agree": 4, "disagree": 0, "too_close_to_tell": 18}, "on_each_pair's_order": {"agree": 57, "disagree": 0, "too_close_to_tell": 174}, "mean_difference": -14.8, "mean_absolute_difference_as_percent_of_the_mean_size": 46.4, "mean_absolute_difference_in_changes_between_members_as_percent_of_their_mean_size": 50.0}, "RPBE against rev-vdW-DF2": {"on_each_member's_sign": {"agree": 0, "disagree": 0, "too_close_to_tell": 22}, "on_each_pair's_order": {"agree": 0, "disagree": 0, "too_close_to_tell": 231}, "mean_difference": -31.8, "mean_absolute_difference_as_percent_of_the_mean_size": 100.0, "mean_absolute_difference_in_changes_between_members_as_percent_of_their_mean_size": 100.0}}}]}